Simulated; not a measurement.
{"series": "Adsorption of the fluorocarbons on a free monolayer of WS₂", "what_changes": "the carbon frame", "about": "These values are gathered from the members' own records, and the series may have further members that aren't given here. A pair of members is compared in the methods that have both. The methods disagree on it if two put it in opposite orders, each by more than any stated margin, and it's otherwise too close to tell if one is within that margin. Signs are counted likewise. A percentage is null where the mean size is within the margin. Agreement between methods doesn't show that they're right.", "quantities": [{"quantity": "adsorption energy, in eV", "methods_and_checks": ["Plane-wave PAW DFT, with one adsorbate in a periodic slab's cell. A learned potential proposed the poses, r²SCAN+rVV10 relaxed the best, and the other functionals took its lowest structure, which they relaxed again on metals and left as it was elsewhere, so another form may be lower in them. Each value is for the lowest structure found in which the adsorbate stays whole, counted from the clean slab and the free adsorbate, and is negative for binding. A member that reacted in every start, or in effect in its lowest structure, is missing. Reactions weren't searched for and no barrier was calculated, so a member with no remark on a lower product may be only metastable too. Members can also differ in their cell, as each one's coverage shows, and unlike surfaces in their slab's thickness and in how fully they're ended."], "members": [{"member": "CF4", "note": "0.7 per nm²; no bond to the surface; its class is unchecked against measurements", "r²SCAN+rVV10": -0.19, "rev-vdW-DF2": -0.15, "RPBE-D3": -0.13, "HSE06-D3": -0.18, "ωB97M-V": -0.2}, {"member": "C4F6", "note": "0.7 per nm²; no bond to the surface; its class is unchecked against measurements", "r²SCAN+rVV10": -0.46, "rev-vdW-DF2": -0.37, "RPBE-D3": -0.35, "HSE06-D3": -0.51, "ωB97M-V": -0.47}, {"member": "C4F8", "note": "0.7 per nm²; no bond to the surface; its class is unchecked against measurements", "r²SCAN+rVV10": -0.34, "rev-vdW-DF2": -0.27, "RPBE-D3": -0.24, "HSE06-D3": -0.34, "ωB97M-V": -0.38}], "agreement": {"margin": 0.05, "all methods": {"on_each_member's_sign": {"agree": 3, "disagree": 0}, "on_each_pair's_order": {"agree": 3, "disagree": 0}}, "rev-vdW-DF2 against r²SCAN+rVV10": {"on_each_member's_sign": {"agree": 3, "disagree": 0}, "on_each_pair's_order": {"agree": 3, "disagree": 0}, "mean_difference": 0.0667, "mean_absolute_difference_as_percent_of_the_mean_size": 20.2, "mean_absolute_difference_in_changes_between_members_as_percent_of_their_mean_size": 18.5}, "RPBE-D3 against r²SCAN+rVV10": {"on_each_member's_sign": {"agree": 3, "disagree": 0}, "on_each_pair's_order": {"agree": 3, "disagree": 0}, "mean_difference": 0.09, "mean_absolute_difference_as_percent_of_the_mean_size": 27.3, "mean_absolute_difference_in_changes_between_members_as_percent_of_their_mean_size": 18.5}, "HSE06-D3 against r²SCAN+rVV10": {"on_each_member's_sign": {"agree": 3, "disagree": 0}, "on_each_pair's_order": {"agree": 3, "disagree": 0}, "mean_difference": -0.0133, "mean_absolute_difference_as_percent_of_the_mean_size": 6.1, "mean_absolute_difference_in_changes_between_members_as_percent_of_their_mean_size": 22.2}, "ωB97M-V against r²SCAN+rVV10": {"on_each_member's_sign": {"agree": 3, "disagree": 0}, "on_each_pair's_order": {"agree": 3, "disagree": 0}, "mean_difference": -0.02, "mean_absolute_difference_as_percent_of_the_mean_size": 6.1, "mean_absolute_difference_in_changes_between_members_as_percent_of_their_mean_size": 11.1}}}]}